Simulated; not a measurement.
{"property": "how strain changes a point defect's energies", "host": "α-quartz", "formula": "SiO2", "defect": "Hf on a site of Si paired with S on a site of O", "symbol": "Hf_Si–S_O", "method": "Plane-wave PAW DFT, in a supercell of 144 sites with one k-point away from Γ, Gaussian smearing of 0.01 eV and no symmetry, at 0 K and without vibrations, dispersion or spin–orbit coupling. Each charge starts from its own lowest site, structure and spin, which a search of many sites, rebonded shapes and random moves had found in r²SCAN and HSE06, without strain and with an older build. HSE06 relaxed the atoms to 0.005 eV/Å without strain, and to 0.01 at each strain of the series. DD-r²SCAN and r²SCAN each moved the atoms again, without strain. Each method has its own lattice and elastic constants, and its cutoff's middle is 510 eV in HSE06, 570 eV in DD-r²SCAN and 570 eV in r²SCAN. DD-r²SCAN is a dielectric-dependent global hybrid on r²SCAN, whose 41.7% of exact exchange is the inverse of r²SCAN's optical permittivity. G₀W₀ gives only the slope of the host's gap, on r²SCAN's orbitals and lattice and among 4×4×2 k-points, and warned that its gap or screening isn't converged. Each relaxed cell was searched for lower electronic states, with an open shell's net spin held. A strained one starts from the unstrained structure and magnetic order, so another form may come lower under strain. Dipoles come from the stress less the perfect supercell's, averaged over the defect's own symmetry. Charged formation energies have Kumagai and Oba's correction, with r²SCAN's static permittivity and its slope in the strain. Their dipoles take the band edge's own slope, in place of the program's estimated offset.", "known_error": "Against measurements, and as a share of their mean size, HSE06 missed the volumes of 12 dopants in Si, Ge, GaAs and diamond by 20% on average, the pressure shifts of 16 levels in Si, Ge, GaAs and InP by 19%, and the traceless dipoles of 6 defects in Si and diamond by 26%, with every clear sign right. Most of those levels' shifts are largely the band's own. No other host was checked, and so no oxide or nitride.", "definitions": "Strain and stress are positive in tension. The conventional cell's a lies along x and its b in the plane of x and y, and tensors are listed as xx, yy, zz, yz, xz and xy. The elastic dipole is minus the formation energy's slope in the strain, with the atoms' chemical potentials fixed. The relaxation volume is that energy's slope in the pressure, where 1 Å³ is 6.24 meV/GPa. It's the crystal's change of volume at a fixed number of sites. An atom's listed neighbours are only its nearest, and may leave out bonds that are over about a tenth longer. A charged defect's values depend on where its electrons go, and have the Fermi level tied to the valence band's top unless they name the conduction band. Where a strain splits either edge, dipoles and slopes take its mean, while the series takes the highest valence state and the lowest conduction one. Under biaxial strain the crystal is a film on the named plane with a free face, and under uniaxial stress a bar along the named direction with free sides, both by linear elasticity. Slopes are for the printed orientation under each equivalent plane or direction. The series takes at each sign the one that lowers the energy most, as if the defect could turn. Each charge is oriented and turned by itself, so the difference of two charges' printed slopes needn't be a level's. The values hold only for the printed form and its copies under the host's symmetry. Any form on an unlike site or along an unlike bond wasn't strained, though it can lie close in energy and have slopes of the other sign.", "notes": ["In this host relaxation volumes, and the slopes that follow from them, can depend on the supercell's size. In r²SCAN a larger supercell changed 5 of 14 tested states' relaxation volumes in this host by 12 to 26%.", "A charged state's volume from the pressure series' energies is rough in this host. A level that involves a strongly relaxed state can depend on the cell. ", "By the search it can also take the charge -2, +2 and +3, at which it wasn't strained.", "All the methods share a supercell and k-point that needn't have the host's symmetry. Where an unpaired electron has nearly equal orbitals to choose from, that can pick one or turn the dipole."], "host_crystal": {"space_group": "P3_221", "a_b_c_Å": {"HSE06": [4.982, 4.982, 5.467], "DD-r²SCAN": [4.904, 4.904, 5.392], "r²SCAN": [4.919, 4.919, 5.416]}, "volume_per_atom_Å3": {"HSE06": 13.06, "DD-r²SCAN": 12.48, "r²SCAN": 12.61}, "bulk_modulus_GPa": {"HSE06": 32, "DD-r²SCAN": 36, "r²SCAN": 38}, "elastic_constants_in_HSE06_GPa": {"C11": 87, "C12": -3, "C13": 7, "C14": 20, "C24": -20, "C33": 94, "C44": 55, "C56": 20, "C66": 45}, "band_gap_eV": {"HSE06": 7.7, "DD-r²SCAN": 10.63, "r²SCAN": 6.61}, "gap_under_pressure_meV_per_GPa": {"HSE06": 105.0, "DD-r²SCAN": 129.0, "r²SCAN": 93.1, "G₀W₀": 77.2}, "dipole_to_add_per_unit_charge_for_the_conduction_band_in_HSE06_eV": [3.5, 3.5, 3.0, 0.0, 0.0, 0.0]}, "states": [{"charge": 1, "net_spin_μB": 1, "structure_in_HSE06": {"point_group_within_0.04_Å": "1", "in_words": "One S has 1 Si at 2.14 Å and 1 Hf at 2.79 Å, and lies 0.46 Å from a site of O, which in the perfect crystal has 2 neighbours at a mean 1.61 Å. One Hf lies between the sites, with 3 O at 1.90 to 1.93 Å, 1 O at 2.30 Å and 1 O at 2.53 Å. A site of Si, which in the perfect crystal has 4 neighbours at a mean 1.61 Å, is empty, with 1 S at 1.46 Å, 1 O at 1.89 Å and 2 O at 2.18 to 2.19 Å from its middle. The host's other largest moves are O by 0.61 Å, O by 0.58 Å, O by 0.57 Å and O by 0.50 Å. The largest moments, in μB, are 0.83 on S.", "nearest_atoms_Å": ["S 1.04 -0.27 0.95", "Hf -1.04 0.43 -0.76", "O -1.35 1.42 0.83", "O 0.63 0.84 -1.64", "O -1.42 -1.44 -0.89", "Si 1.49 -2.20 1.76", "O -1.89 1.87 -2.35", "O -3.55 0.69 -1.00"]}, "Bader_charges_and_volumes_in_HSE06": "S -0.68 e and 29.9 Å³; Hf +2.72 e and 11.5 Å³; the perfect host's O -1.68 e and 18.2 Å³; the perfect host's Si +3.35 e and 2.7 Å³", "elastic_dipole_eV": {"HSE06": [-2.6, 11.7, 4.6, 3.5, -1.2, -0.6], "DD-r²SCAN": [-1.4, 13.5, 6.0, 3.5, -0.7, -1.2], "r²SCAN": [-0.9, 12.8, 6.0, 3.7, -0.9, -0.7]}, "relaxation_volume_Å3": {"HSE06": 22.9, "DD-r²SCAN": 26.8, "r²SCAN": 25.0}, "relaxation_volume_with_the_Fermi_level_at_the_conduction_band_Å3": {"HSE06": 39.7, "DD-r²SCAN": 47.5, "r²SCAN": 39.9}, "slopes_of_the_formation_energy": {"meV_per_%_of_biaxial_strain": {"(0 0 1)": {"HSE06": -84, "DD-r²SCAN": -111, "r²SCAN": -105}}, "meV_per_%_of_strain_under_uniaxial_stress": {"[1 0 0]": {"HSE06": 47, "DD-r²SCAN": 53, "r²SCAN": 49}, "[1 1 0]": {"HSE06": -82, "DD-r²SCAN": -88, "r²SCAN": -86}, "[0 1 0]": {"HSE06": -86, "DD-r²SCAN": -107, "r²SCAN": -95}}}}, {"charge": 0, "net_spin_μB": 0, "structure_in_HSE06": {"point_group_within_0.1_Å": "1", "in_words": "One S has 1 Si at 2.06 Å and 1 Hf at 2.38 Å, and lies 0.69 Å from a site of O, which in the perfect crystal has 2 neighbours at a mean 1.61 Å. One Hf has 3 O at 1.91 to 1.92 Å and 1 S at 2.38 Å, and lies 0.33 Å from a site of Si, which in the perfect crystal has 4 neighbours at a mean 1.61 Å. The host's other largest moves are O by 0.71 Å, O by 0.52 Å, O by 0.51 Å and O by 0.49 Å.", "nearest_atoms_Å": ["S 0.87 -0.16 0.82", "Hf -0.86 0.24 -0.76", "O -1.85 1.60 0.15", "O 0.22 0.95 -2.16", "O -1.88 -1.28 -1.35", "Si 0.96 -2.17 1.29", "O 2.40 -2.33 1.98", "O 3.24 -3.56 4.06"]}, "Bader_charges_and_volumes_in_HSE06": "S -1.29 e and 30.9 Å³; Hf +2.61 e and 12.7 Å³", "elastic_dipole_eV": {"HSE06": [3.1, 15.6, 8.5, 0.4, -1.2, -0.9], "DD-r²SCAN": [2.8, 17.0, 9.0, 0.9, -0.6, -0.6], "r²SCAN": [3.1, 16.6, 9.2, 1.0, -0.3, -0.5]}, "relaxation_volume_Å3": {"HSE06": 45.8, "DD-r²SCAN": 43.1, "r²SCAN": 40.6}, "slopes_of_the_formation_energy": {"meV_per_%_of_biaxial_strain": {"(0 0 1)": {"HSE06": -175, "DD-r²SCAN": -184, "r²SCAN": -176}}, "meV_per_%_of_strain_under_uniaxial_stress": {"[1 0 0]": {"HSE06": -17, "DD-r²SCAN": 7, "r²SCAN": 9}, "[1 1 0]": {"HSE06": -113, "DD-r²SCAN": -117, "r²SCAN": -110}, "[0 1 0]": {"HSE06": -121, "DD-r²SCAN": -125, "r²SCAN": -119}}}}], "levels": [{"transition": "(+1/0)", "above_the_valence_band_eV": {"HSE06": 2.02, "DD-r²SCAN": 3.94, "r²SCAN": 1.34}, "growth_of_its_distance_from_the_valence_band_meV_per_GPa": {"HSE06": 143, "DD-r²SCAN": 101, "r²SCAN": 97}, "growth_of_its_distance_from_the_conduction_band_meV_per_GPa": {"HSE06": -38, "DD-r²SCAN": 28, "r²SCAN": -4}}], "agreement_of_the_methods": "Each of the defect's volumes and slopes has 3 methods. Of the 13 that aren't close to zero, they differ on the sign of 2 (the uniaxial slope for the charge 0 on [1 0 0] and the shift of (+1/0) from the conduction band), and their range is a median 15% of the largest size. They agree on the order of the charges' volumes.", "series_in_HSE06": {"hydrostatic_pressure": {"volume_change_%": [-1.5, 0.0, 1.5], "pressure_GPa": [0.52, 0.0, -0.45], "band_gap_eV": [7.754, 7.702, 7.649], "charge_+1": {"change_in_formation_energy_meV": [73, 0, -59], "the_same_at_the_conduction_band_meV": [125, 0, -112], "mean_distance_from_S_to_its_1_nearest_Si_Å": [2.139, 2.141, 2.144], "mean_distance_from_Hf_to_its_3_nearest_O_Å": [1.913, 1.913, 1.914]}, "charge_0": {"change_in_formation_energy_meV": [138, 0, -134], "mean_distance_from_S_to_its_1_nearest_Si_Å": [2.059, 2.063, 2.067], "mean_distance_from_Hf_to_its_3_nearest_O_Å": [1.913, 1.913, 1.914]}, "(+1/0)_above_the_valence_band_eV": [2.084, 2.02, 1.944]}, "biaxial_strain_on_(0 0 1)": {"strain_%": [-2.0, -1.0, 0.0, 1.0, 2.0], "stress_GPa": [-1.82, -0.88, 0.0, 0.78, 1.53], "volume_change_per_unit_strain": 1.85, "band_gap_eV": [7.834, 7.768, 7.702, 7.633, 7.55], "rise_of_the_valence_top_beyond_its_mean_slope_meV": [-1, -1, 0, 4, 21], "charge_+1": {"change_in_formation_energy_meV": [193, 91, 0, -72, -104], "the_same_at_the_conduction_band_meV": [325, 156, 0, -141, -256], "mean_distance_from_S_to_its_1_nearest_Si_Å": [2.134, 2.138, 2.141, 2.144, 2.148], "mean_distance_from_Hf_to_its_3_nearest_O_Å": [1.912, 1.913, 1.913, 1.914, 1.913]}, "charge_0": {"change_in_formation_energy_meV": [352, 175, 0, -173, -335], "mean_distance_from_S_to_its_1_nearest_Si_Å": [2.052, 2.057, 2.063, 2.069, 2.073], "mean_distance_from_Hf_to_its_3_nearest_O_Å": [1.913, 1.913, 1.913, 1.914, 1.914]}, "(+1/0)_above_the_valence_band_eV": [2.179, 2.104, 2.02, 1.918, 1.788]}, "uniaxial_stress_along_[1 0 0]_unless_another_is_named": {"strain_%": [-1.0, 0.0, 1.0], "stress_GPa": [-0.8, 0.0, 0.8], "volume_change_per_unit_strain": 0.89, "band_gap_eV": [7.733, 7.702, 7.657], "rise_of_the_valence_top_beyond_its_mean_slope_meV": [0, 0, 13], "charge_+1": {"direction": ["[1 0 0]", null, "[0 1 0]"], "change_in_formation_energy_meV": [-44, 0, -72], "the_same_at_the_conduction_band_meV": [-13, 0, -117], "mean_distance_from_S_to_its_1_nearest_Si_Å": [2.141, 2.141, 2.143], "mean_distance_from_Hf_to_its_3_nearest_O_Å": [1.915, 1.913, 1.914]}, "charge_0": {"direction": ["[1 0 0]", null, "[0 1 0]"], "change_in_formation_energy_meV": [16, 0, -121], "mean_distance_from_S_to_its_1_nearest_Si_Å": [2.061, 2.063, 2.067], "mean_distance_from_Hf_to_its_3_nearest_O_Å": [1.915, 1.913, 1.914]}, "(+1/0)_above_the_valence_band_eV": [2.08, 2.02, 1.97]}}, "run_times": ["HSE06 relaxation and search for lower states of the perfect supercell, in the DFT code (144 atoms): 24 s on one H200.", "HSE06 relaxation and search for lower states, in the DFT code, 2 runs (144 atoms): 29 to 31 s each on one H100.", "HSE06 relaxations and searches for lower states under strain of the perfect supercell, in the DFT code (144 atoms): 37 s on one H100.", "HSE06 relaxations and searches for lower states under strain of the perfect supercell, in the DFT code, 3 runs (144 atoms): 38 to 68 s each on one H200.", "HSE06 relaxations and searches for lower states under strain, in the DFT code, 2 runs (144 atoms): 194 to 199 s each on one H100.", "DD-r²SCAN relaxation and search for lower states of the perfect supercell, in the DFT code (144 atoms): 47 s on one H200.", "DD-r²SCAN relaxation and search for lower states, in the DFT code, 2 runs (144 atoms): 44 to 58 s each on one H100.", "r²SCAN relaxation and search for lower states of the perfect supercell, in the DFT code (144 atoms): 97 s on 8 vCPUs (AMD EPYC).", "r²SCAN relaxation and search for lower states, in the DFT code, 2 runs (144 atoms): 153 to 237 s each on 8 vCPUs (AMD EPYC 9755)."]}